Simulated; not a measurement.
{"formula": "Cr2ZrO8", "space_group": "Pmn2_1", "property": "infrared spectrum", "method": {"name": "r²SCAN, from the harmonic vibrations at Γ and the Born charges", "program": "dft", "known_error": "In our tests of r²SCAN on 200 measured infrared and Raman lines of 41 crystals, half of the frequencies were within 1.6% and nine in ten within 7%, soft ones worst, but no intensity was compared with a measurement."}, "notes": ["By symmetry, the optical modes are 13A2, seen in Raman spectra alone; and 19A1 + 12B1 + 19B2, seen in both Raman and infrared spectra.", "Only a few kinds of bond are examined in naming a mode's motion, so it may also stretch others.", "The lines are at their harmonic, transverse frequencies. Stability away from Γ wasn't calculated. Intensities are areas, averaged over directions and for a mole of the formula as it's written. A relative one has the largest as 100, and is null where symmetry forbids the line. Brackets give the direction of the field that is absorbed. Only the main shares of the kinetic energy are given.", "The remaining notes are on the crystal's structure and ground state.", "In a chromate or an alkali metal's vanadate, the gap in r²SCAN can be too wide, as four were by 15 to 23% in our tests."], "caution": "Some of these results are doubtful; see the notes after them.", "structure": {"cell": {"a": 5.68, "b": 7.622, "c": 8.814}, "sites": [["Cr", "2a", 0, 0.0369, 0], ["Cr", "2a", 0, 0.5852, 0.3233], ["Zr", "2a", 0, 0.2459, 0.6178], ["O", "2a", 0, 0.1021, 0.8203], ["O", "2a", 0, 0.1996, 0.1077], ["O", "2a", 0, 0.4018, 0.4266], ["O", "2a", 0, 0.7477, 0.4317], ["O", "4b", 0.2377, 0.9144, 0.0341], ["O", "4b", 0.2401, 0.5943, 0.2154]], "relaxed_in": "r²SCAN", "starting_structure": "a guess, made by putting other elements into another crystal's structure, and relaxing or resizing it with learned potentials"}, "values": {"infrared_active_lines": 50, "strongest_line_cm-1": 816, "its_intensity_km_per_mol": 3405, "total_intensity_km_per_mol": 16568, "highest_polar_longitudinal_frequency_cm-1": 1090, "lines": [{"frequency_cm-1": 48, "symmetry": "B1 (∥ a)", "relative_intensity": 0, "raman_active": true, "kinetic_energy": "O 96%", "motion": "turns CrO₄ groups"}, {"frequency_cm-1": 51, "symmetry": "A1 (∥ c)", "relative_intensity": 0, "raman_active": true, "kinetic_energy": "O 55%, Cr 45%", "motion": "shifts CrO₄ groups"}, {"frequency_cm-1": 53, "symmetry": "A2", "relative_intensity": null, "raman_active": true, "kinetic_energy": "O 61%, Cr 25%"}, {"frequency_cm-1": 53, "symmetry": "B2 (∥ b)", "relative_intensity": 0, "raman_active": true, "kinetic_energy": "O 85%", "motion": "turns CrO₄ groups"}, {"frequency_cm-1": 61, "symmetry": "A2", "relative_intensity": null, "raman_active": true, "kinetic_energy": "O 67%, Cr 19%"}, {"frequency_cm-1": 81, "symmetry": "A1 (∥ c)", "relative_intensity": 0, "raman_active": true, "kinetic_energy": "O 70%, Cr 15%"}, {"frequency_cm-1": 85, "symmetry": "B1 (∥ a)", "relative_intensity": 0, "raman_active": true, "kinetic_energy": "O 93%", "motion": "turns CrO₄ groups"}, {"frequency_cm-1": 85, "symmetry": "B2 (∥ b)", "relative_intensity": 0, "raman_active": true, "kinetic_energy": "O 83%", "motion": "turns CrO₄ groups"}, {"frequency_cm-1": 96, "symmetry": "A2", "relative_intensity": null, "raman_active": true, "kinetic_energy": "O 92%", "motion": "turns CrO₄ groups"}, {"frequency_cm-1": 97, "symmetry": "A1 (∥ c)", "relative_intensity": 2, "raman_active": true, "kinetic_energy": "O 61%, Cr 31%", "motion": "shifts CrO₄ groups"}, {"frequency_cm-1": 103, "symmetry": "B1 (∥ a)", "relative_intensity": 0, "raman_active": true, "kinetic_energy": "O 85%", "motion": "turns CrO₄ groups"}, {"frequency_cm-1": 112, "symmetry": "B2 (∥ b)", "relative_intensity": 4, "raman_active": true, "kinetic_energy": "O 47%, Zr 27%, Cr 26%"}, {"frequency_cm-1": 128, "symmetry": "B2 (∥ b)", "relative_intensity": 0, "raman_active": true, "kinetic_energy": "O 50%, Cr 49%", "motion": "shifts CrO₄ groups"}, {"frequency_cm-1": 133, "symmetry": "A2", "relative_intensity": null, "raman_active": true, "kinetic_energy": "O 98%", "motion": "turns CrO₄ groups"}, {"frequency_cm-1": 134, "symmetry": "B1 (∥ a)", "relative_intensity": 3, "raman_active": true, "kinetic_energy": "O 92%", "motion": "turns CrO₄ groups"}, {"frequency_cm-1": 138, "symmetry": "A1 (∥ c)", "relative_intensity": 0, "raman_active": true, "kinetic_energy": "O 85%", "motion": "turns CrO₄ groups"}, {"frequency_cm-1": 160, "symmetry": "A2", "relative_intensity": null, "raman_active": true, "kinetic_energy": "O 64%, Zr 36%", "motion": "turns CrO₄ groups"}, {"frequency_cm-1": 205, "symmetry": "A2", "relative_intensity": null, "raman_active": true, "kinetic_energy": "O 88%"}, {"frequency_cm-1": 207, "symmetry": "B1 (∥ a)", "relative_intensity": 0, "raman_active": true, "kinetic_energy": "O 83%"}, {"frequency_cm-1": 218, "symmetry": "B2 (∥ b)", "relative_intensity": 5, "raman_active": true, "kinetic_energy": "Zr 70%, O 28%"}, {"frequency_cm-1": 218, "symmetry": "B1 (∥ a)", "relative_intensity": 42, "raman_active": true, "kinetic_energy": "Zr 52%, O 46%"}, {"frequency_cm-1": 219, "symmetry": "A1 (∥ c)", "relative_intensity": 12, "raman_active": true, "kinetic_energy": "Zr 62%, O 32%"}, {"frequency_cm-1": 227, "symmetry": "A2", "relative_intensity": null, "raman_active": true, "kinetic_energy": "O 68%, Zr 28%"}, {"frequency_cm-1": 249, "symmetry": "A1 (∥ c)", "relative_intensity": 5, "raman_active": true, "kinetic_energy": "O 48%, Zr 33%, Cr 19%"}, {"frequency_cm-1": 270, "symmetry": "A1 (∥ c)", "relative_intensity": 19, "raman_active": true, "kinetic_energy": "O 62%, Zr 21%, Cr 17%"}, {"frequency_cm-1": 270, "symmetry": "B2 (∥ b)", "relative_intensity": 15, "raman_active": true, "kinetic_energy": "O 46%, Zr 39%, Cr 15%"}, {"frequency_cm-1": 290, "symmetry": "B2 (∥ b)", "relative_intensity": 7, "raman_active": true, "kinetic_energy": "O 75%, Cr 15%"}, {"frequency_cm-1": 323, "symmetry": "A2", "relative_intensity": null, "raman_active": true, "kinetic_energy": "O 97%", "motion": "bends CrO₄ groups"}, {"frequency_cm-1": 343, "symmetry": "B2 (∥ b)", "relative_intensity": 0, "raman_active": true, "kinetic_energy": "O 92%", "motion": "bends CrO₄ groups"}, {"frequency_cm-1": 344, "symmetry": "B1 (∥ a)", "relative_intensity": 0, "raman_active": true, "kinetic_energy": "O 99%", "motion": "bends CrO₄ groups"}, {"frequency_cm-1": 348, "symmetry": "A1 (∥ c)", "relative_intensity": 3, "raman_active": true, "kinetic_energy": "O 87%", "motion": "bends CrO₄ groups"}, {"frequency_cm-1": 356, "symmetry": "A1 (∥ c)", "relative_intensity": 2, "raman_active": true, "kinetic_energy": "O 96%", "motion": "bends CrO₄ groups"}, {"frequency_cm-1": 358, "symmetry": "B2 (∥ b)", "relative_intensity": 0, "raman_active": true, "kinetic_energy": "O 96%", "motion": "bends CrO₄ groups"}, {"frequency_cm-1": 370, "symmetry": "B1 (∥ a)", "relative_intensity": 0, "raman_active": true, "kinetic_energy": "O 94%", "motion": "bends CrO₄ groups"}, {"frequency_cm-1": 373, "symmetry": "A2", "relative_intensity": null, "raman_active": true, "kinetic_energy": "O 94%", "motion": "bends CrO₄ groups"}, {"frequency_cm-1": 373, "symmetry": "A1 (∥ c)", "relative_intensity": 0, "raman_active": true, "kinetic_energy": "O 75%, Cr 20%", "motion": "bends CrO₄ groups"}, {"frequency_cm-1": 374, "symmetry": "B2 (∥ b)", "relative_intensity": 5, "raman_active": true, "kinetic_energy": "O 76%, Cr 22%", "motion": "bends CrO₄ groups"}, {"frequency_cm-1": 385, "symmetry": "A2", "relative_intensity": null, "raman_active": true, "kinetic_energy": "O 70%, Cr 28%", "motion": "bends CrO₄ groups"}, {"frequency_cm-1": 388, "symmetry": "B2 (∥ b)", "relative_intensity": 0, "raman_active": true, "kinetic_energy": "O 76%, Cr 22%", "motion": "bends CrO₄ groups"}, {"frequency_cm-1": 393, "symmetry": "A1 (∥ c)", "relative_intensity": 0, "raman_active": true, "kinetic_energy": "O 72%, Cr 26%", "motion": "bends CrO₄ groups"}, {"frequency_cm-1": 397, "symmetry": "A1 (∥ c)", "relative_intensity": 0, "raman_active": true, "kinetic_energy": "O 73%, Cr 27%", "motion": "bends CrO₄ groups"}, {"frequency_cm-1": 399, "symmetry": "B1 (∥ a)", "relative_intensity": 6, "raman_active": true, "kinetic_energy": "O 73%, Cr 25%", "motion": "bends CrO₄ groups"}, {"frequency_cm-1": 404, "symmetry": "A2", "relative_intensity": null, "raman_active": true, "kinetic_energy": "O 72%, Cr 27%", "motion": "bends CrO₄ groups"}, {"frequency_cm-1": 409, "symmetry": "B1 (∥ a)", "relative_intensity": 4, "raman_active": true, "kinetic_energy": "O 70%, Cr 28%", "motion": "bends CrO₄ groups"}, {"frequency_cm-1": 416, "symmetry": "B2 (∥ b)", "relative_intensity": 0, "raman_active": true, "kinetic_energy": "O 55%, Cr 44%", "motion": "bends CrO₄ groups"}, {"frequency_cm-1": 431, "symmetry": "B2 (∥ b)", "relative_intensity": 0, "raman_active": true, "kinetic_energy": "O 75%, Cr 16%", "motion": "bends CrO₄ groups"}, {"frequency_cm-1": 435, "symmetry": "A1 (∥ c)", "relative_intensity": 0, "raman_active": true, "kinetic_energy": "O 76%, Cr 18%", "motion": "bends CrO₄ groups"}, {"frequency_cm-1": 791, "symmetry": "A2", "relative_intensity": null, "raman_active": true, "kinetic_energy": "O 65%, Cr 35%", "motion": "stretches Cr–O antisymmetrically"}, {"frequency_cm-1": 798, "symmetry": "B1 (∥ a)", "relative_intensity": 96, "raman_active": true, "kinetic_energy": "O 65%, Cr 35%", "motion": "stretches Cr–O antisymmetrically"}, {"frequency_cm-1": 816, "symmetry": "B1 (∥ a)", "relative_intensity": 43, "raman_active": true, "kinetic_energy": "O 64%, Cr 35%", "motion": "stretches Cr–O antisymmetrically"}, {"frequency_cm-1": 816, "symmetry": "A1 (∥ c)", "relative_intensity": 100, "raman_active": true, "kinetic_energy": "O 63%, Cr 37%", "motion": "stretches Cr–O antisymmetrically"}, {"frequency_cm-1": 820, "symmetry": "B2 (∥ b)", "relative_intensity": 81, "raman_active": true, "kinetic_energy": "O 63%, Cr 36%", "motion": "stretches Cr–O antisymmetrically"}, {"frequency_cm-1": 822, "symmetry": "A1 (∥ c)", "relative_intensity": 4, "raman_active": true, "kinetic_energy": "O 66%, Cr 34%", "motion": "stretches Cr–O antisymmetrically"}, {"frequency_cm-1": 828, "symmetry": "A2", "relative_intensity": null, "raman_active": true, "kinetic_energy": "O 64%, Cr 36%", "motion": "stretches Cr–O antisymmetrically"}, {"frequency_cm-1": 916, "symmetry": "A1 (∥ c)", "relative_intensity": 0, "raman_active": true, "kinetic_energy": "O 92%", "motion": "stretches Cr–O"}, {"frequency_cm-1": 931, "symmetry": "B2 (∥ b)", "relative_intensity": 2, "raman_active": true, "kinetic_energy": "O 93%", "motion": "stretches Cr–O"}, {"frequency_cm-1": 945, "symmetry": "B2 (∥ b)", "relative_intensity": 5, "raman_active": true, "kinetic_energy": "O 94%", "motion": "stretches Cr–O"}, {"frequency_cm-1": 996, "symmetry": "A1 (∥ c)", "relative_intensity": 0, "raman_active": true, "kinetic_energy": "O 99%", "motion": "stretches Cr–O symmetrically"}, {"frequency_cm-1": 1043, "symmetry": "B2 (∥ b)", "relative_intensity": 0, "raman_active": true, "kinetic_energy": "O 79%, Cr 21%", "motion": "stretches Cr–O antisymmetrically"}, {"frequency_cm-1": 1066, "symmetry": "B2 (∥ b)", "relative_intensity": 8, "raman_active": true, "kinetic_energy": "O 76%, Cr 24%", "motion": "stretches Cr–O antisymmetrically"}, {"frequency_cm-1": 1066, "symmetry": "A1 (∥ c)", "relative_intensity": 0, "raman_active": true, "kinetic_energy": "O 76%, Cr 24%", "motion": "stretches Cr–O"}, {"frequency_cm-1": 1074, "symmetry": "A1 (∥ c)", "relative_intensity": 4, "raman_active": true, "kinetic_energy": "O 72%, Cr 28%", "motion": "stretches Cr–O antisymmetrically"}, {"frequency_cm-1": 1081, "symmetry": "B2 (∥ b)", "relative_intensity": 0, "raman_active": true, "kinetic_energy": "O 73%, Cr 27%", "motion": "stretches Cr–O antisymmetrically"}]}, "ground_state": {"method": "r²SCAN", "program": "dft", "energy_above_hull_meV_per_atom": 0, "magnetic_order": "none"}, "notes_on_the_results": {"notes": ["The second strongest line, at 798 cm⁻¹, is 96% as strong as the strongest, so a small error could make them change places.", "The Born charges, as means over directions and each element's atoms, are 3.95 for Cr, 7.77 for Zr and −1.96 for O. A line's dipole needn't follow from the mean Born charges, since their principal values run from 2.41 to 5.00 for Cr and from −6.39 to −0.25 for O."]}, "run_times": {"this_property": ["r²SCAN DFPT Γ-point phonons, permittivity and Born charges with their ground state (22 atoms, 54 k-points, further k-points of its own for the field's response): 1.8 min on 16 vCPUs (Intel Xeon)."]}}